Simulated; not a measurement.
{"formula": "CsScNpS5", "space_group": "Cmcm", "property": "magnetic ordering temperature, exchange couplings and magnons", "method": {"name": "r²SCAN+rVV10 fit to collinear orders' energies, with a classical Monte Carlo", "program": "The DFT code and UppASD 6.0.2", "known_error": "Our tests had too few crystals with such spins to give its error."}, "notes": ["These values belong to the calculated collinear order, which may well not be the real one, and another order would have others.", "The couplings are from the energies of collinear orders, with the relaxed crystal held. 10 runs were made, in cells of up to 32 atoms. The k-meshes have 20 to 40 points.", "The Curie–Weiss temperature is much rougher than an ordering temperature, and can have the wrong sign where couplings compete.", "With the same couplings, quantum spins S would have mean-field and Curie–Weiss temperatures (S + 1)/S times as large as these classical ones.", "The remaining notes are on the crystal's structure and ground state.", "A partly filled 5f shell has several states in r²SCAN, and a calculation can end in one that is up to 0.1 eV per atom above the lowest, with another gap and another ranking of the magnetic orders.", "The ground state's moments on neptunium are the spins alone, without the orbital moments that spin–orbit coupling brings. The real moments on neptunium, and their order, may be quite different, or they may vanish.", "r²SCAN puts the filled 5f levels of neptunium too high and the empty ones too low, so the real gap may be much wider than r²SCAN's.", "r²SCAN+rVV10 can choose the wrong magnetic order, or give one to a crystal that really has none."], "caution": "Some of these results are doubtful; see the notes after them.", "values": {"curie_temperature_K": null}, "structure": {"cell": {"a": 3.9, "b": 20.799, "c": 10.072}, "sites": [["Cs", "4c", 0, 0.1622, 0.25], ["Sc", "4a", 0, 0, 0], ["Np", "4c", 0, 0.3841, 0.25], ["S", "4c", 0, 0.9779, 0.25], ["S", "8f", 0, 0.1985, 0.6467], ["S", "8f", 0, 0.4177, 0.5145]], "relaxed_in": "r²SCAN+rVV10", "starting_structure": "a guess, made by putting other elements into another crystal's structure, and relaxing or resizing it with learned potentials"}, "ground_state": {"method": "r²SCAN+rVV10", "program": "dft", "energy_above_hull_meV_per_atom": 0, "magnetic_order": "ferromagnetic", "kind_of_order_is_decided_in_this_method": false}, "notes_on_the_results": {"notes": ["The fit is too poor for any of the figures below to be given as a value. Such a misfit comes from couplings of more than two spins, from orbitals that are filled differently in different orders, or from longer couplings than could be fitted.", "They are fitted to E = −Σ J e·e over pairs of unit vectors, so a positive J favours parallel spins. There are 3 couplings, out to 7.8 Å, which take in those of longer bonds. Of the couplings, 2 are too small to tell from none, and taken as none. The model lacks a coupling between spins two steps apart along a row of neighbours, at 7.8 Å, which no order in a merely doubled cell can show. The fit misses the energies by 31 meV per spin, where those energies span 130 meV per spin. The spins are Np 3.0 μB, by the orders' net moments. Spin–orbit coupling is left out, and the functional describes the f moments of Np badly, so what follows may be far from the truth.", "The chief couplings in meV, each with the first atom's number of such neighbours: Np–Np +36.7 (2 at 3.90 Å).", "All of one atom's couplings add up to: Np +73.4 meV.", "In the model this order is stable against every small turn, so no spiral, canting or other order lies lower.", "In a classical Monte Carlo (UppASD) it orders at 6.1 K, against 284 K in mean field. Its couplings of over a twentieth of the strongest join the spins only into chains. The Monte Carlo's figure then rests on what little holds the order together, and on the shape of the sample that was simulated, so it isn't given as a value. Whether and where the real crystal orders would also depend on quantum fluctuations and on the anisotropy, which is left out. The Curie–Weiss temperature is +284 K for these classical spins.", "Magnons, by UppASD's linear spin-wave theory without anisotropy: their band is 98 meV wide, and some spins twist almost freely, at least in one direction, so no stiffness is given for the long waves.", "The remaining notes are on the crystal's structure and ground state.", "The magnetic order is undecided, since the lowest states are too close to rank with confidence."]}, "run_times": {"this_property": ["r²SCAN+rVV10 single point, 2 runs (16 atoms, 40 k-points, spin-polarised): 3.0 to 4.0 min each on 4 vCPUs (Intel Xeon).", "r²SCAN+rVV10 single point, 8 runs (32 atoms, spin-polarised): from 57 s to 9.2 min (both of those: 24 k-points) on 16 vCPUs, summing to 19 min.", "UppASD, classical Heisenberg Monte Carlo temperature scan with the model's ground state and spin waves (2 spins and 2 couplings per cell, supercells of some thousands of spins): 45 s on 16 vCPUs (AMD EPYC).", "Together these used 5.6 vCPU-hours."]}}